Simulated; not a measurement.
{"property": "wetting of a surface by a metal: the energies of its first pseudomorphic layers", "metal": "Mg", "substrate": "Hf(0001)", "series": ["Whole layers on Hf(0001), by the metal", "Whole layers of Mg, by the substrate"], "slab": "The slab was cut from the bulk crystal, and its lowest 2 atoms are held. Its cell has 8 atoms.", "method": "Plane-wave PAW DFT, with a dipole correction, a 15×15 k-mesh and 0.15 eV of Gaussian smearing, from which the energies are extrapolated to none. r²SCAN+rVV10 (cutoff 450 eV) chose the structures. PBEsol (420 eV), rev-vdW-DF2 (420 eV) and RPBE (420 eV) relaxed those again wherever they give a value, with no wider search. Each of these has its own lattice constant, with r²SCAN+rVV10's c/a. In the DFT code each final energy had a search for lower electronic states with collinear spins, which doesn't try every magnetic order. There is no spin–orbit, zero-point or thermal term, and no vibrations were calculated. The free atom is in each method's lowest state, which needn't be the real atom's.", "search": "Each layer has one atom in the face's smallest cell. It was relaxed from each deep hollow of the best stack so far. Each method then relaxed the best again from a shifted start with no symmetry, while the other places may be saddles. The buried layer began as the first, with its atom and the substrate's top one swapped. The face's smallest cell allows nothing with a longer period, such as a slightly denser or looser layer, a dislocation, a ripple, or an alloy or antiferromagnetic order within a layer, any of which could lie lower. The clean face is unreconstructed too, which favours wetting where the real one reconstructs.", "definitions": "A layer's energy is the best stack's with it less the best without it, for each atom, over the unstrained bulk metal. If the first is negative, a whole layer is lower than large islands on this bare surface, so the metal wets it in equilibrium. If it's positive, this pseudomorphic layer alone doesn't wet.", "known_errors": "This method missed our own mark against measurements. In r²SCAN+rVV10 the first layer's sign gave the observed growth in 29 of 35 pairs, and wrongly said 'wets' in 1 and 'does not wet' in 5, while guessing that metals alone are wetted gets 29. Most of the latter misses are cobalt's. Real growth needn't be in equilibrium, and no nitride or carbide was among those pairs. On twelve of their own faces, metals' layers, which should be zero, were within 0.04 eV of it (about 1% of their cohesive energies). The smallest cell can hold a layer that isn't stable. Growing a stack layer by layer can miss a lower one. ", "doubts": ["Some of these results are doubtful; see the notes after them."], "layers'_energies_over_the_bulk_metal_eV": {"layer 1": {"r²SCAN+rVV10": -0.48, "PBEsol": -0.45, "rev-vdW-DF2": -0.45, "RPBE": -0.4}, "layer 2": {"r²SCAN+rVV10": -0.12, "PBEsol": -0.1, "rev-vdW-DF2": -0.1, "RPBE": -0.11}, "layer 3": {"r²SCAN+rVV10": -0.06, "PBEsol": -0.05, "rev-vdW-DF2": -0.05, "RPBE": -0.05}}, "agreement_on_the_sign": {"layer 1": "all 4 methods agree", "layer 2": "all 4 methods agree", "layer 3": "all 4 methods agree"}, "first_layer's_change_of_the_surface_energy_J_per_m2": {"r²SCAN+rVV10": -0.88, "PBEsol": -0.83, "rev-vdW-DF2": -0.82, "RPBE": -0.71}, "first_layer's_binding_against_free_atoms_eV": {"r²SCAN+rVV10": 2.3, "PBEsol": 2.16, "rev-vdW-DF2": 1.82, "RPBE": 1.73}, "first_layer_buried_under_the_substrate's_top_layer_over_lying_on_it_eV": {"r²SCAN+rVV10": 0.95, "PBEsol": 0.93, "rev-vdW-DF2": 0.92, "RPBE": 0.82}, "free_atom's_unpaired_electrons": {"r²SCAN+rVV10": 0.0, "PBEsol": 0.0, "rev-vdW-DF2": 0.0, "RPBE": 0.0}, "bulk_metal_cohesive_energy_eV": {"r²SCAN+rVV10": 1.82, "PBEsol": 1.72, "rev-vdW-DF2": 1.37, "RPBE": 1.33}, "in_r²SCAN+rVV10": {"surface_cell_ang": [[3.186, 0.0], [1.593, 2.759]], "bulk_metal": "hcp, with a = 3.177 Å and c = 5.141 Å", "principal_strains_of_the_layers_percent": {"against its own hcp (0001)": [0.3, 0.3]}, "clean_slab": {"work_function_eV": 4.35}, "with 1 layer": {"neighbours_beneath_from_the_first_layer_up": ["3 Hf at 3.23 Å"], "top_layer's_other_places_over_this_one_eV": {"3 Hf at 3.20 Å, and straight above Hf at a depth of 5.06 Å": 0.02}, "Hirshfeld_moments_from_the_first_layer_up_muB": [0.0], "work_function_eV": 4.33, "atoms_ang": ["Hf 0.000 0.000 2.000", "Hf 3.186 1.840 4.513", "Hf 0.000 0.000 7.076", "Hf 3.186 1.840 9.569", "Hf 0.000 0.000 12.100", "Hf 3.186 1.840 14.585", "Hf 0.000 0.000 17.156", "Hf 3.186 1.840 19.590", "Mg 6.372 3.679 22.244"]}, "with 2 layers": {"neighbours_beneath_from_the_first_layer_up": ["3 Hf at 3.22 Å", "3 Mg at 3.21 Å, and straight above Hf at a depth of 5.27 Å"], "top_layer's_other_places_over_this_one_eV": {"3 Mg at 3.22 Å, and straight above Hf at a depth of 7.73 Å": 0.02}, "Hirshfeld_moments_from_the_first_layer_up_muB": [0.0, 0.0], "work_function_eV": 4.15, "atoms_ang": ["Hf 0.000 0.000 2.000", "Hf 3.186 1.840 4.513", "Hf -0.001 0.000 7.076", "Hf 3.185 1.839 9.570", "Hf -0.002 -0.001 12.099", "Hf 3.183 1.838 14.588", "Hf -0.004 -0.002 17.161", "Hf 3.182 1.837 19.597", "Mg 6.368 3.676 22.239", "Mg 7.961 4.596 24.869"]}, "with 3 layers": {"neighbours_beneath_from_the_first_layer_up": ["2 Hf at 3.20 Å and 1 Hf at 3.21 Å", "3 Mg at 3.19 Å, and straight above Hf at a depth of 5.23 Å", "3 Mg at 3.21 Å, and straight above Mg at a depth of 5.23 Å"], "top_layer's_other_places_over_this_one_eV": {"3 Mg at 3.22 Å, and straight above Hf at a depth of 10.32 Å": 0.02}, "Hirshfeld_moments_from_the_first_layer_up_muB": [0.0, 0.0, 0.0], "work_function_eV": 4.0, "atoms_ang": ["Hf 0.000 0.000 2.000", "Hf 3.186 1.840 4.513", "Hf 0.000 0.000 7.075", "Hf 3.186 1.840 9.570", "Hf 0.001 0.001 12.097", "Hf 3.188 1.840 14.589", "Hf 0.003 0.002 17.162", "Hf 3.190 1.842 19.595", "Mg 6.375 3.681 22.219", "Mg 7.967 4.600 24.823", "Mg 11.152 6.438 27.450"]}, "with the buried layer": {"top_atoms_ang": ["Hf 3.186 1.840 14.636", "Hf 0.000 0.000 17.062", "Mg 3.186 1.840 19.704", "Hf 6.372 3.679 22.315"]}}, "notes_on_the_results": {"doubts": ["The clean slab is magnetic in r²SCAN+rVV10 and RPBE, which may be an artefact, and the energies there include whatever of that magnetism the metal quenches."]}, "run_times": ["r²SCAN+rVV10 relaxation of a bulk metal in the DFT code, 2 runs (2 atoms): 15 to 16 s each on 8 vCPUs (AMD EPYC).", "r²SCAN+rVV10 relaxation of a clean slab (8 atoms): 300 s on 16 vCPUs (AMD EPYC).", "r²SCAN+rVV10 relaxation of whole layers, with the search for lower states, in the DFT code, 8 runs (9 to 11 atoms): 324 to 1,123 s each on 8 vCPUs (AMD EPYC, Intel Xeon).", "r²SCAN+rVV10 relaxation of whole layers from a shifted start, with no symmetry, in the DFT code, 4 runs (9 to 11 atoms): 139 to 258 s each on 8 vCPUs (AMD EPYC).", "PBEsol relaxation of a bulk metal in the DFT code, 2 runs (2 atoms): 7 to 10 s each on 8 vCPUs (AMD EPYC).", "PBEsol relaxation of a clean slab (8 atoms): 28 s on 16 vCPUs (AMD EPYC).", "PBEsol relaxation of whole layers, with the search for lower states, in the DFT code, 4 runs (9 to 11 atoms): 164 to 308 s each on 8 vCPUs (AMD EPYC).", "PBEsol relaxation of whole layers from a shifted start, with no symmetry, in the DFT code, 4 runs (9 to 11 atoms): 70 to 146 s each on 8 vCPUs (AMD EPYC).", "rev-vdW-DF2 relaxation of a bulk metal in the DFT code, 2 runs (2 atoms): 12 to 13 s each on 8 vCPUs (AMD EPYC).", "rev-vdW-DF2 relaxation of a clean slab (8 atoms): 25 s on 16 vCPUs (AMD EPYC).", "rev-vdW-DF2 relaxation of whole layers, with the search for lower states, in the DFT code, 4 runs (9 to 11 atoms): 143 to 330 s each on 8 vCPUs (AMD EPYC).", "rev-vdW-DF2 relaxation of whole layers from a shifted start, with no symmetry, in the DFT code, 4 runs (9 to 11 atoms): 63 to 127 s each on 8 vCPUs (AMD EPYC).", "RPBE relaxation of a bulk metal in the DFT code, 2 runs (2 atoms): 7 to 22 s each on 8 vCPUs (AMD EPYC).", "RPBE relaxation of a clean slab (8 atoms): 32 s on 16 vCPUs (AMD EPYC).", "RPBE relaxation of whole layers, with the search for lower states, in the DFT code, 4 runs (9 to 11 atoms): 262 to 418 s each on 8 vCPUs (AMD EPYC, Intel Xeon).", "RPBE relaxation of whole layers from a shifted start, with no symmetry, in the DFT code, 4 runs (9 to 11 atoms): 101 to 202 s each on 8 vCPUs (AMD EPYC).", "r²SCAN+rVV10 single point of a clean slab, with the search for lower states, in the DFT code (8 atoms): 186 s on 16 vCPUs (AMD EPYC).", "r²SCAN+rVV10 states of a free atom in the DFT code (1 atoms): 36 s on 8 vCPUs (AMD EPYC).", "PBEsol single point of a clean slab, with the search for lower states, in the DFT code (8 atoms): 90 s on 16 vCPUs (AMD EPYC).", "PBEsol states of a free atom in the DFT code (1 atoms): 6 s on 8 vCPUs (AMD EPYC).", "rev-vdW-DF2 single point of a clean slab, with the search for lower states, in the DFT code (8 atoms): 69 s on 16 vCPUs (AMD EPYC).", "rev-vdW-DF2 states of a free atom in the DFT code (1 atoms): 15 s on 8 vCPUs (AMD EPYC).", "RPBE single point of a clean slab, with the search for lower states, in the DFT code (8 atoms): 120 s on 16 vCPUs (AMD EPYC).", "RPBE states of a free atom in the DFT code (1 atoms): 7 s on 8 vCPUs (AMD EPYC)."]}